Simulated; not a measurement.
{"step": "N2* → 2 N*", "face": "Ru(10-11)", "method": "r²SCAN+rVV10 single points in two plane-wave PAW programs, our DFT code and VASP 6.6.1 (at 600 eV, mostly on its GW or hard potentials, with real-space projectors and from a rough start in RPBE), on a saddle and the minima on its two sides, as rev-vdW-DF2 made them from a learned potential's path. They share the slab of 56 atoms, the k-mesh and the smearing. Both values are without spin, so that they can be compared. rev-vdW-DF2 found no moment at the saddle, though r²SCAN may have a lower, magnetic state. The minima needn't be the lowest states of the reactants and products, and a star marks what is adsorbed. This tests the programs, and says nothing of the functional's own error.", "bonded": {"before": "N to 2 Ru (×2)", "top": "N to 2 Ru (×2)", "after": "N to 3 Ru (×2)"}, "top_above_the_minimum_before_it_eV": {"our DFT code": 0.89, "VASP": 0.887, "difference": "0.003 eV, 0.3% of their mean size"}, "top_above_the_minimum_after_it_eV": {"our DFT code": 1.905, "VASP": 1.904, "difference": "0.001 eV, 0.1% of their mean size"}, "run_times": ["r²SCAN+rVV10 single point on a slab in our DFT code, with a search for lower electronic states, 3 runs (58 atoms): 138 to 252 s each on 16 vCPUs (AMD EPYC, Intel Xeon)."]}